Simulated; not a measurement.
{"formula": "Fr2ZrI6", "space_group": "Fm-3m", "property": "Bader charges", "method": {"name": "r²SCAN+rVV10, with Bader's analysis of the density", "program": "our DFT code", "known_error": "In our tests on over 100 crystals, our DFT code's and VASP's mean charges of an element differed by 0.01 e in the median, and by about 0.3 e at most, in perchlorates, where our DFT code's match a calculation with all the electrons."}, "notes": ["A Bader charge is not an oxidation state: in a salt it's usually smaller, and in an alloy it also counts how the atoms share the space.", "Our own script averages the atoms' charges, and gives any maximum of the density on a bond between two like atoms of a non-metal or metalloid to those atoms.", "The values leave out spin–orbit coupling.", "The remaining notes are on the crystal's structure and ground state.", "Nearly all the compounds of Fr from which the hull is built are copies of like elements' compounds, so a missing competing phase is likelier than usual.", "The gap of a halide in r²SCAN+rVV10 is typically 25 to 35% too narrow, by our tests.", "With spin–orbit coupling a gap in r²SCAN+rVV10 is usually too narrow, so it needn't be nearer the real one than the gap without."], "values": {"mean_charges_e": {"Fr": 0.84, "Zr": 2.05, "I": -0.62}, "mean_basin_volumes_Å3": {"Fr": 44.1, "Zr": 14.1, "I": 49.1}}, "structure": {"cell": {"a": 11.673}, "sites": [["Fr", "8c", 0.25, 0.25, 0.25], ["Zr", "4a", 0, 0, 0], ["I", "24e", 0.2457, 0, 0]], "relaxed_in": "r²SCAN+rVV10", "starting_structure": "a guess, made by putting other elements into another crystal's structure, with its cell estimated from like compounds, by learned potentials and a fit to DFT's volumes"}, "ground_state": {"method": "r²SCAN+rVV10", "program": "our DFT code", "energy_above_hull_meV_per_atom": 0, "magnetic_order": "none"}, "run_times": {"this_property": ["Our DFT code, r²SCAN+rVV10 single point with Bader charges (9 atoms, 5×5×5 k-mesh): 46 s on 4 vCPUs (Intel Xeon)."]}}